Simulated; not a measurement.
{"material": "I4₁md TaP(001) on R-3 ZnSnF₆(01-12)", "family": "metals on semiconductors and insulators", "design": {"substrate": "ZnSnF6", "film": "TaP", "fit": 1}, "method": "One abrupt interface between two stoichiometric slabs in vacuum, at 0 K, with the film strained to the substrate. The bulk runs that line the slabs up are on that build too, but HSE06's edges are from an earlier one, and keep the places that they have there against the middle of r²SCAN+rVV10's gap. Indices are on the axes of each space group's standard setting. Each crystal was relaxed beforehand in r²SCAN+rVV10 in VASP. The learned potential PET-MAD ranked its faces and endings, and with D3 chose the arrangement, and but for magnetic metals and some other magnets set the film's thinning and inner displacements and each slab's far face, which DFT holds as they are. On earlier builds of our DFT code (PAW, 480 eV, dipole correction), r²SCAN+rVV10 first relaxed up to 6 Å on each side of the interface, and the same atoms of each slab alone, for up to three pairs of endings. The reported pair is the one that then had the highest work of separation less the cost of its two cuts, which is the potential's less what the bare slabs gain in DFT. The (001) of TaP is cut with its metal outermost. Wherever its bare slab's outer plane isn't yet wholly of P, the method starts that slab again with its outer bilayer slid and turned over, so that each Ta lies over an atom of P in the next bilayer, and each P over one of Ta. The film is then joined to the substrate again. PET-MAD, with D3, tries 48 placings of the two relaxed slabs as rigid bodies, though not with the film mirrored, which would differ here, and r²SCAN+rVV10 relaxes the best. That cell ends 1.04 J/m² above the first, so the first is reported. In the reported joined cell, TaP's outer plane is still wholly of Ta. The other bare slab is the search's own, and may not be its lowest. Band edges are those of the unstrained bulk crystals in HSE06, plus any spin–orbit shift, lined up by the atoms' potentials in each slab's middle, and followed to the interface along any field there. The spin–orbit shifts of ZnSnF₆ are from r²SCAN in VASP.", "check_against_measurements": {"summary": "The barriers were compared with published measurements on 249 pairs, whatever face was measured and with a pair's two barriers related by its measured gap, and were 0.45 eV off for electrons and 0.53 for holes (root mean square), with the largest misses on wide gaps. Their differences between two substrates under one metal beat predicting none, though for electrons only narrowly without the gaps of over 5 eV, but those between two metals on one substrate didn't: they were 0.44 eV off against 0.38, though 70% of those measured at 0.2 eV or more had the right sign. The works were compared with those of 62 pairs, mostly from liquid drops on ceramics or glass and then raised by 28% (the median by which the solid metals' calculated surface energies exceed their liquids' measured surface tensions), and were 0.76 J/m² too high on average, most of all on nitrides, SiC and diamond, and their differences were worse than predicting none (1.04 against 0.54 J/m²). The dipole is unchecked. Where two metals' barriers were calculated to differ by 0.65 eV or more, the measured difference was typically a third of that, so a ranking of metals is the calculation's, and may not hold in real contacts. The 25 electron barriers that were calculated at 0.6 eV or less, with 1.5 eV or more for holes, were 0.5 eV too low on average. About a fifth of the library was added after this comparison: most of its magnets, ordered alloys and semimetals, every crystal of over 24 atoms, and those with Pr, Nd or a noble gas. Eleven electron barriers with those metals, seven of them Cr's, were then 0.77 eV off, or 0.43 without Cr on BN, which was 2.2 eV too low. Three more were stopped unfinished.", "properties": {"electron barrier": {"bar": "missed, with an error in a change of substrate of 0.63 eV, against a bar of 0.40 and 1.31 for predicting no change", "least_change_taken_as_resolved": "0.65 eV"}, "hole barrier": {"bar": "missed, with an error in a change of substrate of 0.80 eV, against a bar of 0.40 and 1.71 for predicting no change", "least_change_taken_as_resolved": "0.8 eV"}}, "failed": {"a barrier's change between two metals on one substrate": "an error of 0.44 eV, against a bar of 0.40 and 0.38 for predicting no change", "work of separation": "an error in a change of 1.04 J/m², against a bar of 0.45 and 0.54 for predicting no change"}}, "known_limit": "Against measurements of liquid metals on crystals with a gap, this method's works of separation did worse than predicting no change. They are those of ideal, clean faces, and can be many times the measured ones, above all on diamond, SiC and nitrides. Our DFT code often warns that a k-mesh, which is shifted off Γ, lacks the crystal's symmetry. For 107 bulk crystals with that warning, the HSE06 gaps were within 0.1 eV of VASP's. Its effect on the slabs is untested.", "warnings": ["Nothing tests how far the two crystals would react in time, or whether this interface could be grown. Other faces, endings or oxygen contents can give very different values."], "caution": "Some of these results are doubtful; see the notes after them.", "substrate": {"formula": "ZnSnF6", "space_group": "R-3", "lattice_lengths_A": [5.0, 5.0, 13.991], "face": "(01-12)", "cells_in_the_ending": 1, "outer_planes_before_relaxing": "F, F₂ at 1.3 Å, ZnSn at 1.8 Å, F₂ at 2.4 Å (the cut goes through a plane of F₂, and leaves it partly filled, with F)", "on_the_relaxed_bare_face": "each element's outermost atom lies at a depth of 0.0 Å for F, 1.7 Å for Sn and 2.0 Å for Zn", "hse06_gap_eV": 6.33, "r2scan_rvv10_gap_without_spin_orbit_coupling_eV": 4.59, "spin_orbit_coupling_included": true, "bare_ionisation_energy_eV": 11.92, "bare_electron_affinity_eV": 5.6}, "film": {"formula": "TaP", "space_group": "I4_1md", "lattice_lengths_A": [3.318, 3.318, 11.35], "face": "(001)", "cells_in_the_ending": 1, "outer_planes_before_relaxing": "Ta, P at 0.9 Å, Ta at 2.8 Å", "on_the_relaxed_bare_face": "each element's outermost atom lies at a depth of 0.0 Å for P and 0.9 Å for Ta", "note": "The lattice lengths are the unstrained crystal's, and the bare levels the strained film's.", "bare_work_function_eV": 4.4}, "fit": "5 cells of TaP(001) on 2 of ZnSnF₆(01-12), with [2-10] along [20-2-1], in 54.8 Å² and 130 atoms; the film is strained by +4.6% and −4.7% in the plane and +0.5% along its normal", "values": {"electron_barrier_eV": 0.74, "hole_barrier_eV": 5.58, "work_of_separation_J_per_m2": 1.27, "shortest_distance_across_A": 1.91, "interface_dipole_eV": -1.94}, "standard_errors": {}, "definitions": {"electron_barrier_eV": "The substrate's conduction edge less the Fermi level.", "hole_barrier_eV": "The Fermi level less the substrate's valence edge.", "work_of_separation_J_per_m2": "The energy to part the interface into two relaxed slabs, with the film still strained.", "shortest_distance_across_A": "The shortest distance between an atom of the substrate and one of the film.", "interface_dipole_eV": "How far joining raises the film's levels against the substrate's, from where a common vacuum level puts them."}, "search": ["the learned potential PET-MAD, with D3's dispersion, relaxed 32 placings, and has a work of separation of 2.53 J/m² for this one, against its own bare slabs", "ZnSnF₆ ends, before relaxing and in one cell of its face, in F, F₂ at 1.3 Å, ZnSn at 1.8 Å, F₂ at 2.4 Å (the cut goes through a plane of F₂, and leaves it partly filled, with F)", "TaP ends, before relaxing and in one cell of its face, in Ta, P at 0.9 Å, Ta at 2.8 Å"], "other_endings": [], "bonding": "shortest distance across 1.91 Å (Ta–F, the film's atom first); contacts within 1.17 times their covalent radii and 0.7 Å of both atoms' shortest: Ta–F 9.1 per nm² at 1.91–1.97 Å", "structure": {"cell_A": [[5.0, 5.485, 0.0], [-5.0, 5.485, 0.0], [0.0, 0.0, 46.08]], "symbols": "F F F Zn Sn F F F F F F Zn Sn F F F F F F Zn Sn F F F F F F Zn Sn F F F F F F Zn Sn F F F F F F Zn Sn F F F F F F Zn Sn F F F F F F Zn Sn F F F F F F Zn Sn F F F F F F Zn Sn F F F P Ta P Ta P Ta P Ta P Ta P Ta P Ta P Ta P Ta P Ta P Ta P Ta P Ta P Ta P Ta P Ta P Ta P Ta P Ta P Ta P Ta P Ta P Ta P Ta P Ta", "substrate_atoms": 80, "positions_from_the_learned_potential_A": [[3.21, 4.76, 6.84], [1.49, 2.9, 8.09], [-4.15, 5.64, 8.15], [0.01, 7.29, 8.79], [2.48, 4.57, 8.58], [-0.96, 8.94, 9.17], [-1.63, 6.27, 9.18], [1.83, 4.37, 10.46], [0.79, 1.62, 10.6], [4.13, 5.19, 11.83], [-1.59, 7.91, 11.84], [2.5, 4.13, 12.39], [-0.0, 6.87, 12.39], [-3.39, 5.86, 12.93], [0.87, 3.08, 12.94], [-0.74, 6.65, 14.21], [3.24, 3.89, 14.25], [1.63, 1.98, 15.52], [0.89, 4.69, 15.53], [-0.0, 6.41, 16.07], [2.5, 3.67, 16.07], [-0.89, 8.14, 16.61], [3.37, 5.36, 16.62], [1.76, 3.44, 17.89], [-4.26, 6.17, 17.93], [-0.87, 9.74, 19.21], [-1.61, 6.97, 19.21], [2.47, 3.21, 19.64], [-0.0, 5.95, 19.73], [1.56, 4.88, 20.35], [0.92, 2.1, 20.39], [-0.77, 5.71, 21.61], [-1.71, 8.49, 21.47], [-3.39, 6.47, 23.07], [0.71, 3.7, 23.05], [4.85, 5.63, 23.53], [2.48, 2.78, 23.22], [-0.79, 7.42, 23.78], [3.24, 4.52, 23.81], [1.94, 2.61, 25.14], [-1.79, 4.76, 6.84], [1.49, 8.38, 8.09], [0.85, 5.64, 8.15], [0.01, 1.8, 8.79], [-2.52, 4.57, 8.58], [-0.96, 3.46, 9.17], [3.37, 6.27, 9.18], [-3.17, 4.37, 10.46], [0.79, 7.1, 10.6], [-0.87, 5.19, 11.83], [-1.59, 2.42, 11.84], [-2.5, 4.13, 12.39], [-0.0, 1.39, 12.39], [1.61, 5.86, 12.93], [0.87, 8.57, 12.94], [-0.74, 1.16, 14.21], [-1.76, 3.89, 14.25], [1.63, 7.46, 15.52], [-4.11, 4.69, 15.53], [-0.0, 0.93, 16.07], [-2.5, 3.67, 16.07], [-0.89, 2.65, 16.61], [-1.63, 5.36, 16.62], [1.76, 8.93, 17.89], [0.74, 6.17, 17.93], [-0.87, 4.26, 19.21], [3.39, 6.97, 19.21], [-2.51, 3.21, 19.68], [0.0, 0.46, 19.73], [-3.45, 4.87, 20.39], [0.87, 7.63, 20.34], [4.34, 5.75, 21.65], [-1.7, 2.98, 21.54], [1.69, 6.46, 22.63], [0.53, 9.92, 25.01], [0.05, 5.6, 23.42], [2.33, 8.26, 23.29], [-0.73, 1.56, 24.89], [-1.32, 5.0, 24.96], [1.23, 5.98, 25.07], [-3.6, 6.12, 39.24], [2.4, 2.83, 38.31], [0.9, 2.29, 36.35], [-2.1, 6.67, 35.36], [2.4, 2.84, 33.51], [-3.6, 6.13, 32.56], [-2.1, 6.67, 30.65], [0.9, 2.29, 29.69], [-3.61, 6.11, 27.81], [0.37, 9.43, 27.0], [3.4, 5.02, 39.24], [-0.6, 1.73, 38.31], [2.9, 6.67, 36.35], [4.9, 5.58, 35.36], [-0.6, 1.74, 33.51], [3.4, 5.03, 32.56], [4.9, 5.58, 30.65], [2.91, 6.68, 29.69], [3.4, 5.03, 27.84], [2.4, 2.85, 27.14], [2.4, 8.32, 39.24], [-1.6, 5.02, 38.31], [-3.1, 4.48, 36.35], [-1.1, 3.38, 35.36], [-1.6, 5.03, 33.51], [2.4, 8.32, 32.56], [-1.1, 3.39, 30.65], [-3.11, 4.48, 29.68], [2.39, 8.34, 27.77], [1.4, 6.1, 27.06], [-0.6, 7.22, 39.24], [0.4, 9.41, 38.31], [-1.1, 8.87, 36.35], [0.9, 7.77, 35.36], [0.4, 9.42, 33.51], [-0.6, 7.22, 32.56], [0.91, 7.77, 30.65], [-1.1, 8.87, 29.72], [-0.59, 7.22, 27.82], [-1.59, 5.05, 26.99], [0.4, 3.93, 39.24], [1.4, 6.12, 38.31], [-0.1, 5.58, 36.35], [1.9, 4.48, 35.36], [1.4, 6.13, 33.51], [0.4, 3.93, 32.56], [1.9, 4.49, 30.65], [-0.1, 5.58, 29.69], [0.36, 3.91, 27.82], [-0.63, 1.71, 27.02]], "relaxed_positions_A": [[3.21, 4.76, 6.84], [1.49, 2.9, 8.09], [-4.15, 5.64, 8.15], [0.01, 7.29, 8.79], [2.48, 4.57, 8.58], [-0.96, 8.94, 9.17], [-1.63, 6.27, 9.18], [1.83, 4.37, 10.46], [0.79, 1.62, 10.6], [4.13, 5.19, 11.83], [-1.59, 7.91, 11.84], [2.5, 4.13, 12.39], [0.0, 6.87, 12.39], [-3.39, 5.86, 12.93], [0.87, 3.08, 12.94], [-0.74, 6.65, 14.21], [3.24, 3.89, 14.25], [1.63, 1.98, 15.52], [0.89, 4.69, 15.53], [0.0, 6.41, 16.07], [2.5, 3.67, 16.07], [-0.89, 8.14, 16.61], [3.37, 5.36, 16.62], [1.76, 3.44, 17.89], [-4.26, 6.17, 17.93], [-0.87, 9.74, 19.21], [-1.61, 6.97, 19.21], [2.5, 3.21, 19.7], [-0.01, 5.95, 19.75], [1.57, 4.91, 20.31], [0.89, 2.13, 20.33], [-0.76, 5.74, 21.58], [-1.75, 8.55, 21.53], [-3.68, 4.07, 22.8], [0.19, 3.94, 23.56], [4.46, 4.01, 22.87], [1.85, 2.39, 23.21], [-0.85, 7.51, 23.7], [2.77, 4.24, 23.74], [2.09, 2.42, 25.44], [-1.79, 4.76, 6.84], [1.49, 8.38, 8.09], [0.85, 5.64, 8.15], [0.01, 1.8, 8.79], [-2.52, 4.57, 8.58], [-0.96, 3.46, 9.17], [3.37, 6.27, 9.18], [-3.17, 4.37, 10.46], [0.79, 7.1, 10.6], [-0.87, 5.19, 11.83], [-1.59, 2.42, 11.84], [-2.5, 4.13, 12.39], [0.0, 1.39, 12.39], [1.61, 5.86, 12.93], [0.87, 8.57, 12.94], [-0.74, 1.16, 14.21], [-1.76, 3.89, 14.25], [1.63, 7.46, 15.52], [-4.11, 4.69, 15.53], [0.0, 0.93, 16.07], [-2.5, 3.67, 16.07], [-0.89, 2.65, 16.61], [-1.63, 5.36, 16.62], [1.76, 8.93, 17.89], [0.74, 6.17, 17.93], [-0.87, 4.26, 19.21], [3.39, 6.97, 19.21], [-2.49, 3.21, 19.78], [-0.01, 0.46, 19.75], [-3.39, 4.95, 20.24], [0.84, 7.67, 20.26], [4.37, 5.66, 21.62], [-1.6, 2.93, 21.53], [1.64, 6.66, 22.65], [0.33, 9.49, 25.28], [0.09, 5.83, 23.46], [2.79, 8.19, 23.47], [-0.4, 1.27, 25.35], [-1.67, 5.26, 25.27], [1.12, 6.12, 25.31], [-3.69, 6.05, 39.56], [2.31, 2.76, 38.63], [0.81, 2.22, 36.68], [-2.19, 6.61, 35.68], [2.31, 2.77, 33.84], [-3.68, 6.06, 32.89], [-2.19, 6.6, 30.96], [0.83, 2.22, 29.98], [-3.69, 6.05, 28.07], [0.23, 9.28, 27.18], [3.31, 4.96, 39.56], [-0.69, 1.67, 38.63], [2.81, 6.61, 36.68], [4.81, 5.51, 35.68], [-0.69, 1.67, 33.84], [3.32, 4.96, 32.89], [4.82, 5.52, 30.97], [2.82, 6.62, 30.04], [3.37, 5.02, 28.16], [2.39, 2.85, 27.32], [2.31, 8.25, 39.56], [-1.69, 4.96, 38.63], [-3.19, 4.41, 36.68], [-1.19, 3.32, 35.68], [-1.69, 4.96, 33.84], [2.32, 8.25, 32.89], [-1.18, 3.32, 30.96], [-3.21, 4.41, 29.99], [2.26, 8.26, 28.14], [1.36, 6.05, 27.27], [-0.69, 7.15, 39.56], [0.31, 9.34, 38.63], [-1.19, 8.8, 36.68], [0.81, 7.7, 35.68], [0.31, 9.35, 33.84], [-0.68, 7.16, 32.89], [0.81, 7.7, 30.97], [-1.18, 8.8, 30.03], [-0.71, 7.06, 28.12], [-1.69, 4.88, 27.17], [0.31, 3.86, 39.56], [1.31, 6.05, 38.63], [-0.19, 5.51, 36.68], [1.81, 4.41, 35.68], [1.31, 6.06, 33.84], [0.32, 3.87, 32.89], [1.82, 4.41, 30.97], [-0.18, 5.5, 30.01], [0.31, 3.88, 28.12], [-0.74, 1.72, 27.18]], "largest_force_eV_per_A": 0.071}, "notes_on_the_results": {"warnings": ["ZnSnF₆'s bare levels, and so the dipole, are those of its partly filled plane, and may be far from a real surface's. So may the line-up, where the crystals hardly bond.", "TaP has few states at its Fermi level, which its faces, strain or doping can therefore move, and it's calculated without spin–orbit coupling.", "The joined cell has rearranged, moving an atom of F in ZnSnF₆ by 2.5 Å, and another search could end elsewhere.", "The crystals have begun to react or mix, and the values include that. These atoms have lost at least half of their shortest bonds to their own crystal, and are bonded to the other: 2 F of ZnSnF₆ (from Sn to Ta) and 2 F of ZnSnF₆ (from Zn to Ta).", "Alone, the slab of TaP has rearranged, moving an atom of Ta by 2.0 Å. Its bare levels are that slab's, and the work is measured against it.", "The new slab is one more start, and not a search of the face's reconstructions, and the second joined cell is one more placing. A lower joined cell would have a higher work, and could have another line-up and dipole. The comparison with measurements had each search's own bare slabs and joined cell, so it doesn't test a work that is found this way."]}, "run_times": ["structure search with the learned potential PET-MAD and D3 (130 atoms): 421 s on 16 vCPUs (AMD EPYC).", "r²SCAN+rVV10 potentials and edges of a bulk crystal in our DFT code (8 atoms): 4 s on 16 vCPUs (AMD EPYC).", "HSE06 band edges of a bulk crystal in our DFT code (8 atoms): 13 s on 16 vCPUs (AMD EPYC).", "r²SCAN+rVV10 relaxation of a slab in our DFT code, 3 runs (50 to 130 atoms): 42 to 677 s each on 16 vCPUs (AMD EPYC, Intel Xeon).", "r²SCAN+rVV10 single point of a slab in our DFT code (130 atoms): 447 s on 60 vCPUs (AMD EPYC).", "r²SCAN+rVV10 single point of a slab in our DFT code, 2 runs (50 to 80 atoms): 220 to 427 s each on 16 vCPUs (Intel Xeon).", "r²SCAN+rVV10 single point of a slab in our DFT code, 2 runs (130 atoms): 371 to 387 s each on 60 vCPUs (AMD EPYC).", "r²SCAN+rVV10 single point of a slab in our DFT code (80 atoms): 58 s on 32 vCPUs (AMD EPYC).", "r²SCAN+rVV10 single point of a slab in our DFT code, 2 runs (50 atoms): 136 to 211 s each on 16 vCPUs (AMD EPYC, Intel Xeon).", "potentials and band edges of a bulk crystal in our DFT code, in r²SCAN+rVV10 (8 atoms): 5 s on 16 vCPUs (AMD EPYC).", "r²SCAN+rVV10 relaxation of a slab in our DFT code (50 atoms): 64 s on 8 vCPUs (AMD EPYC).", "search of a film's placings with the learned potential PET-MAD and D3 (130 atoms): 56 s on 16 vCPUs (Intel Xeon).", "r²SCAN+rVV10 relaxation of a slab in our DFT code (130 atoms): 108 s on 16 vCPUs (AMD EPYC).", "HSE06 band edges of ZnSnF₆, at listed points and over the zone, in our DFT code (8 atoms): 13 s on 16 vCPUs (AMD EPYC)."]}